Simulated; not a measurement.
{"formula": "Gd3AgSnS7", "space_group": "P6_3", "property": "orbital make-up of the electronic states", "method": {"name": "r²SCAN, with Löwdin's projections of the states", "program": "our DFT code", "known_error": "In our tests on 61 crystals, our DFT code and VASP agreed within 0.05 eV on a centre and 1 point on a share nine times in ten, but another choice of orbitals often changes a share by 10 to 60% of itself, and typically moves a centre by 0.1 eV, or by 0.3 for an early metal's d and 0.7 for a metal's p."}, "notes": ["Our DFT code projects the states on free atoms' orbitals, made orthogonal by Löwdin's method, and our own script averages over energy, so counts and shares are approximate.", "A shell's centre is the mean energy of the middle 80% of its filled states, over all its element's atoms, and its marks are the means around their 10% and 90% points. Its count includes its share of the bonds, so a formally empty shell has one too.", "r²SCAN puts Gd's filled 4f states about 3 eV too high, and its empty ones too low.", "Energies are from the valence-band top, and states are counted down to −12 eV, or −17 for Gd 5d, Sn 5s, Sn 5p and S 3p. A shell may have gaps between its marks, so its centre is a mean and needn't be a level. Weight in a distant band can pull a mark far out, and the centre too.", "The shares of the highest filled and the lowest empty state are means over any states that are degenerate with them. Those within 0.3 eV can differ, since a flatter band nearby can outweigh that state.", "The rest of the states lies in shells that aren't named, such as most elements' outer s, or in no orbital, as between the atoms. Most metals' empty p shells aren't projected on, so their neighbours' counts and shares take in part of that weight.", "The d shell of Gd is wide enough to take in part of the neighbours' states, so its weight in the filled states can be too high.", "These states are calculated without spin–orbit coupling, which would split Gd 4f and Sn 5p.", "The remaining notes are on the crystal's structure and ground state.", "The gap in r²SCAN is typically 20 to 30% too narrow, by our tests.", "r²SCAN can choose the wrong magnetic order, or give one to a crystal that really has none."], "caution": "The crystal's structure or ground state is in some doubt; see the notes after the results.", "values": {"filled_shells": {"Ag 4d": {"electrons_per_atom": 9.8, "centre_eV": -3.58, "lower_mark_eV": -4.5, "upper_mark_eV": -1.2}, "Gd 5d": {"electrons_per_atom": 1.8, "centre_eV": null, "lower_mark_eV": null, "upper_mark_eV": -1.0}, "Gd 4f": {"electrons_per_atom": 7.1, "centre_eV": -4.7, "lower_mark_eV": -4.8, "upper_mark_eV": -4.6}, "Sn 5s": {"electrons_per_atom": 1.2, "centre_eV": -8.41, "lower_mark_eV": -13.5, "upper_mark_eV": -5.0}, "Sn 5p": {"electrons_per_atom": 1.9, "centre_eV": null, "lower_mark_eV": null, "upper_mark_eV": -2.0}, "S 3p": {"electrons_per_atom": 4.7, "centre_eV": -2.33, "lower_mark_eV": -4.5, "upper_mark_eV": -0.7}}, "shares_within_0.3_eV_of_the_valence_band_top_percent": {"S 3p": 74, "Ag 4d": 15, "Gd 5d": 6, "Gd 4f": 2, "the rest": 3}, "shares_within_0.3_eV_of_the_conduction_band_bottom_percent": {"Gd 4f": 40, "S 3p": 21, "Sn 5s": 18, "Gd 5d": 13, "Sn 5p": 2, "the rest": 7}, "shares_of_the_highest_filled_state_percent": {"S 3p": 80, "Ag 4d": 12, "Gd 5d": 3, "Gd 4f": 2, "the rest": 2}, "shares_of_the_lowest_empty_state_percent": {"S 3p": 25, "Sn 5s": 25, "Gd 4f": 22, "Gd 5d": 15, "Sn 5p": 3, "the rest": 10}, "other_spins_edge_below_the_valence_band_top_eV": 0.03, "other_spins_edge_above_the_conduction_band_bottom_eV": 0.02, "top_and_bottom_have_opposite_spins": true}, "structure": {"cell": {"a": 9.908, "c": 6.229}, "sites": [["Ag", "2a", 0, 0, 0], ["Gd", "6c", 0.1495, 0.3623, 0.2059], ["Sn", "2b", "1/3", "2/3", 0.7707], ["S", "2b", "1/3", "2/3", 0.3883], ["S", "6c", 0.086, 0.5653, 0.9501], ["S", "6c", 0.1198, 0.2728, 0.6303]], "relaxed_in": "r²SCAN", "starting_structure": "a guess, made by putting other elements into another crystal's structure, and relaxing or resizing it with learned potentials"}, "ground_state": {"method": "r²SCAN", "program": "our DFT code", "energy_above_hull_meV_per_atom": 17, "magnetic_order": "ferrimagnetic", "kind_of_order_is_decided_in_this_method": false}, "notes_on_the_results": {"notes": ["Part of Gd 5d lies far down, among the s bands, which pull its lower mark down to −11.9 eV, and can pull its centre too, which comes out at −3.57 eV, so neither is given as a value.", "Part of Sn 5p lies far down, among the s bands, which pull its lower mark down to −12.5 eV, and can pull its centre too, which comes out at −6.07 eV, so neither is given as a value.", "The remaining notes are on the crystal's structure and ground state.", "The magnetic order is undecided, since the lowest states are too close to rank with confidence."]}, "run_times": {"this_property": ["Our DFT code, r²SCAN single point with density of states (24 atoms, 36 k-points, 441-point k-mesh for the density of states, spin-polarised): 13 min on 16 vCPUs (Intel Xeon)."]}}